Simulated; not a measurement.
{"formula": "Mg8Ir4B", "space_group": "Fd-3m", "property": "Bader charges", "method": {"name": "r²SCAN, with Bader's analysis of the density", "program": "our DFT code", "known_error": "In our tests on over 100 crystals, our DFT code's and VASP's mean charges of an element differed by 0.01 e in the median, and by about 0.3 e at most, in perchlorates, where our DFT code's match a calculation with all the electrons."}, "notes": ["Sites are numbered by element in the order of the structure's list, and are given only where an element's atoms differ by 0.05 e or more.", "A Bader charge is not an oxidation state: in a salt it's usually smaller, and in an alloy it also counts how the atoms share the space.", "Our own script averages the atoms' charges, and gives any maximum of the density on a bond between two like atoms of a non-metal or metalloid to those atoms.", "Electrons between the atoms, as in an electride, count as an atom's unless the density has a maximum there.", "The values leave out spin–orbit coupling."], "values": {"mean_charges_e": {"Mg": 1.54, "Ir": -3.14, "B": 0.25}, "charges_of_unlike_sites_e": {"Mg1": 1.6, "Mg2": 1.52}, "mean_basin_volumes_Å3": {"Mg": 6.7, "Ir": 41.1, "B": 6.7}}, "structure": {"origin_choice": 2, "cell": {"a": 12.157}, "sites": [["Mg", "16c", 0, 0, 0], ["Mg", "48f", 0.4195, 0.125, 0.125], ["Ir", "32e", 0.2224, 0.2224, 0.2224], ["B", "8a", 0.125, 0.125, 0.125]], "relaxed_in": "r²SCAN", "starting_structure": "a guess, made by putting other elements into another crystal's structure, and relaxing or resizing it with learned potentials"}, "ground_state": {"method": "r²SCAN", "program": "our DFT code", "energy_above_hull_meV_per_atom": 15, "magnetic_order": "none"}, "run_times": {"this_property": ["Our DFT code, r²SCAN single point with Bader charges (26 atoms, 6×6×6 k-mesh): 18 s on 16 vCPUs (Intel Xeon)."]}}